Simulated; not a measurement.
{"material": "Fddd TiSi₂(001) on R-3c AlF₃(0001)", "family": "metals on semiconductors and insulators", "design": {"substrate": "AlF3", "film": "TiSi2", "fit": 1}, "method": "One abrupt interface between two stoichiometric slabs in vacuum, at 0 K, with the film strained to the substrate. Indices are on the axes of each space group's standard setting. Each crystal was relaxed beforehand in r²SCAN+rVV10 in VASP. The learned potential PET-MAD ranked its faces and endings, and with D3 chose the arrangement, and but for magnetic metals and some other magnets set the film's thinning and inner displacements and each slab's far face, which DFT holds as they are. r²SCAN+rVV10 in our DFT code (PAW, 480 eV, dipole correction) relaxed up to 6 Å on each side of the interface, and the same atoms of each slab alone, for up to three pairs of endings. The values are those of the pair with the highest work of separation less the cost of its two cuts, which is the potential's less what the bare slabs gain in DFT. Band edges are those of the unstrained bulk crystals in HSE06, plus any spin–orbit shift from r²SCAN in VASP, lined up by the atoms' potentials in each slab's middle, and followed to the interface along any field there.", "check_against_measurements": {"summary": "The barriers were compared with published measurements on 249 pairs, whatever face was measured and with a pair's two barriers related by its measured gap, and were 0.45 eV off for electrons and 0.53 for holes (root mean square), with the largest misses on wide gaps. Their differences between two substrates under one metal beat predicting none, though for electrons only narrowly without the gaps of over 5 eV, but those between two metals on one substrate didn't: they were 0.44 eV off against 0.38, though 70% of those measured at 0.2 eV or more had the right sign. The works were compared with those of 62 pairs, mostly from liquid drops on ceramics or glass and then raised by 28% (the median by which the solid metals' calculated surface energies exceed their liquids' measured surface tensions), and were 0.76 J/m² too high on average, most of all on nitrides, SiC and diamond, and their differences were worse than predicting none (1.04 against 0.54 J/m²). The dipole is unchecked. Where two metals' barriers were calculated to differ by 0.65 eV or more, the measured difference was typically a third of that, so a ranking of metals is the calculation's, and may not hold in real contacts. The 25 electron barriers that were calculated at 0.6 eV or less, with 1.5 eV or more for holes, were 0.5 eV too low on average. About a fifth of the library was added after this comparison: most of its magnets, ordered alloys and semimetals, every crystal of over 24 atoms, and those with Pr, Nd or a noble gas. Eleven electron barriers with those metals, seven of them Cr's, were then 0.77 eV off, or 0.43 without Cr on BN, which was 2.2 eV too low. Three more were stopped unfinished.", "properties": {"electron barrier": {"bar": "missed, with an error in a change of substrate of 0.63 eV, against a bar of 0.40 and 1.31 for predicting no change", "least_change_taken_as_resolved": "0.65 eV"}, "hole barrier": {"bar": "missed, with an error in a change of substrate of 0.80 eV, against a bar of 0.40 and 1.71 for predicting no change", "least_change_taken_as_resolved": "0.8 eV"}}, "failed": {"a barrier's change between two metals on one substrate": "an error of 0.44 eV, against a bar of 0.40 and 0.38 for predicting no change", "work of separation": "an error in a change of 1.04 J/m², against a bar of 0.45 and 0.54 for predicting no change"}}, "known_limit": "Against measurements of liquid metals on crystals with a gap, this method's works of separation did worse than predicting no change. They are those of ideal, clean faces, and can be many times the measured ones, above all on diamond, SiC and nitrides. Our DFT code often warns that a k-mesh, which is shifted off Γ, lacks the crystal's symmetry. For 107 bulk crystals with that warning, the HSE06 gaps were within 0.1 eV of VASP's. Its effect on the slabs is untested.", "warnings": ["Nothing tests how far the two crystals would react in time, or whether this interface could be grown. Other faces, endings or oxygen contents can give very different values."], "caution": "Some of these results are doubtful; see the notes after them.", "substrate": {"formula": "AlF3", "space_group": "R-3c", "lattice_lengths_A": [4.795, 4.795, 12.48], "face": "(0001)", "cells_in_the_ending": 2, "outer_planes_before_relaxing": "F₃, Al₂ at 1.0 Å, F₆ at 2.1 Å", "on_the_relaxed_bare_face": "each element's outermost atom lies at a depth of 0.0 Å for F and 1.4 Å for Al", "hse06_gap_eV": 10.75, "r2scan_rvv10_gap_without_spin_orbit_coupling_eV": 9.22, "spin_orbit_coupling_included": false, "bare_ionisation_energy_eV": 14.45, "bare_electron_affinity_eV": 3.71}, "film": {"formula": "TiSi2", "space_group": "Fddd", "lattice_lengths_A": [4.777, 8.226, 8.508], "face": "(001)", "cells_in_the_ending": 1, "outer_planes_before_relaxing": "TiSi₂, TiSi₂ at 2.1 Å", "on_the_relaxed_bare_face": "each element's outermost atom lies at a depth of 0.0 Å for Si and 0.0 Å for Ti", "note": "The lattice lengths are the unstrained crystal's, and the bare levels the strained film's.", "bare_work_function_eV": 3.62}, "fit": "2 cells of TiSi₂(001) on 2 of AlF₃(0001), with [110] along [11-20], in 39.8 Å² and 108 atoms; the film is strained by +1.0% and +0.4% in the plane and +0.0% along its normal", "values": {"electron_barrier_eV": 2.73, "hole_barrier_eV": 8.02, "work_of_separation_J_per_m2": 1.12, "shortest_distance_across_A": 2.04, "interface_dipole_eV": -2.81}, "standard_errors": {}, "definitions": {"electron_barrier_eV": "The substrate's conduction edge less the Fermi level.", "hole_barrier_eV": "The Fermi level less the substrate's valence edge.", "work_of_separation_J_per_m2": "The energy to part the interface into two relaxed slabs, with the film still strained.", "shortest_distance_across_A": "The shortest distance between an atom of the substrate and one of the film.", "interface_dipole_eV": "How far joining raises the film's levels against the substrate's, from where a common vacuum level puts them."}, "search": ["the learned potential PET-MAD, with D3's dispersion, relaxed 32 placings of 2 pairs of endings, and has a work of separation of 1.18 J/m² for this one", "AlF₃(0001) is made neutral by a partly filled outer plane, and ends, before relaxing and in 2 cells of its face, in F₃, Al₂ at 1.0 Å, F₆ at 2.1 Å", "TiSi₂ ends, before relaxing and in one cell of its face, in TiSi₂, TiSi₂ at 2.1 Å"], "other_endings": ["in the same DFT with AlF₃ ending in F, Al at 1.0 Å, F₅ at 2.1 Å, which ranks 0.29 J/m² behind: electron barrier 3.41 eV, hole barrier 7.34 eV, dipole −2.39 eV and work of separation 0.77 J/m², with a bare ionisation energy of 13.36 eV for AlF₃ and Ti–F nearest across (its joined cell's furthest atom, of F, moved 1.87 Å; less sure, for a rearranged joined cell and a rearranged bare slab)"], "bonding": "shortest distance across 2.04 Å (Ti–F, the film's atom first); contacts within 1.17 times their covalent radii and 0.7 Å of both atoms' shortest: Ti–F 7.5 per nm² at 2.04–2.26 Å, Si–Al 2.5 per nm² at 2.56 Å", "structure": {"cell_A": [[-2.398, 4.153, 0.0], [-7.193, -4.153, 0.0], [0.0, 0.0, 44.8]], "symbols": "F F F Al Al F F F F F F Al Al F F F F F F Al Al F F F F F F Al Al F F F F F F Al Al F F F F F F Al Al F F F F F F Al Al F F F F F F Al Al F F F F F F Al Al F F F Ti Si Si Ti Si Si Ti Si Si Ti Si Si Ti Si Si Ti Si Si Ti Si Si Ti Si Si Ti Si Si Ti Si Si Ti Si Si Ti Si Si", "substrate_atoms": 72, "positions_from_the_learned_potential_A": [[-7.16, 1.4, 6.67], [-3.46, 0.08, 7.27], [-2.07, 2.29, 6.88], [-4.78, -2.74, 8.28], [-2.57, 1.25, 8.05], [-3.91, 1.68, 9.17], [-1.84, 0.03, 9.19], [-3.86, -1.64, 9.23], [-6.3, -2.5, 9.08], [-6.73, -0.06, 9.07], [-1.51, 2.45, 9.25], [-2.36, -1.34, 10.23], [-7.27, -1.41, 10.21], [-3.35, -0.26, 11.27], [-5.3, 1.4, 11.25], [-3.33, 3.03, 11.29], [-8.13, -0.23, 11.25], [-7.67, -2.78, 11.29], [-5.78, -1.11, 11.22], [-4.81, 0.0, 12.3], [-9.58, -0.0, 12.32], [-1.44, 0.27, 13.35], [-1.91, 2.77, 13.35], [-3.84, 1.11, 13.35], [-6.24, 0.27, 13.35], [-4.31, -1.38, 13.35], [-6.24, -3.04, 13.35], [-2.4, 1.38, 14.39], [-7.19, 1.38, 14.39], [-3.35, 2.5, 15.43], [-2.88, -0.0, 15.43], [-0.96, 1.66, 15.43], [-5.75, -1.66, 15.43], [-7.68, -0.0, 15.43], [-5.75, 1.66, 15.43], [-4.8, 2.77, 16.47], [-7.19, -1.38, 16.47], [-8.63, -1.11, 17.51], [-6.71, -2.77, 17.51], [-1.44, -0.27, 17.51], [-3.84, -1.11, 17.51], [-4.31, 1.38, 17.51], [-6.24, -0.27, 17.51], [-2.4, 4.15, 18.55], [-4.8, -0.0, 18.55], [-0.96, 1.11, 19.59], [-2.88, 2.77, 19.59], [-8.15, 0.27, 19.59], [-5.75, 1.11, 19.59], [-5.28, -1.38, 19.59], [-3.35, 0.27, 19.59], [-2.39, 1.37, 20.61], [-4.81, -2.75, 20.61], [-6.3, -2.45, 21.58], [-6.8, 0.05, 21.75], [-1.52, 2.51, 21.72], [-3.82, 1.63, 21.69], [-1.86, -0.01, 21.7], [-3.83, -1.66, 21.7], [-7.26, -1.4, 22.68], [-4.76, 2.75, 22.7], [-8.16, -0.44, 23.98], [-7.51, -2.86, 23.68], [-5.75, -1.2, 23.62], [-3.3, -0.24, 23.75], [-5.21, 1.34, 23.74], [-3.38, 2.97, 23.92], [-0.11, 0.02, 24.9], [-4.83, -0.16, 24.63], [-4.33, -1.46, 25.68], [-1.62, 0.8, 25.57], [-5.98, 0.38, 25.8], [-2.88, 3.41, 38.13], [-7.57, -2.06, 38.12], [-7.78, 0.56, 38.12], [-1.68, 1.33, 36.05], [-6.46, -1.46, 36.01], [-8.89, -0.04, 36.01], [-7.68, -0.75, 33.91], [-5.27, -2.1, 33.91], [-0.5, 0.6, 33.91], [-6.47, -2.83, 31.82], [-1.69, 2.68, 31.83], [-6.48, -0.0, 31.79], [-2.85, 3.43, 29.67], [-7.71, -2.11, 29.75], [-7.67, 0.59, 29.66], [-6.51, 1.43, 27.5], [-6.69, -1.55, 27.71], [-8.81, -0.1, 27.34], [-5.28, -0.74, 38.13], [-5.18, 2.09, 38.12], [-2.98, 0.56, 38.12], [-6.48, 1.33, 36.05], [-4.07, 2.69, 36.01], [-4.09, -0.04, 36.01], [-2.88, -0.75, 33.91], [-2.87, 2.06, 33.91], [-5.29, 0.6, 33.91], [-4.09, 1.34, 31.84], [-4.1, -1.47, 31.8], [-1.66, -0.04, 31.83], [-5.3, -0.77, 29.67], [-5.28, 2.01, 29.71], [-2.81, 0.7, 29.82], [-1.7, 1.29, 27.54], [-4.08, 2.56, 27.65], [-3.79, -0.07, 27.85]], "relaxed_positions_A": [[-7.16, 1.4, 6.67], [-3.46, 0.08, 7.27], [-2.07, 2.29, 6.88], [-4.78, -2.74, 8.28], [-2.57, 1.25, 8.05], [-3.91, 1.68, 9.17], [-1.84, 0.03, 9.19], [-3.86, -1.64, 9.23], [-6.3, -2.5, 9.08], [-6.73, -0.06, 9.07], [-1.51, 2.45, 9.25], [-2.36, -1.34, 10.23], [-7.27, -1.41, 10.21], [-3.35, -0.26, 11.27], [-5.3, 1.4, 11.25], [-3.33, 3.03, 11.29], [-8.13, -0.23, 11.25], [-7.67, -2.78, 11.29], [-5.78, -1.11, 11.22], [-4.81, 0.0, 12.3], [-9.58, -0.0, 12.32], [-1.44, 0.27, 13.35], [-1.91, 2.77, 13.35], [-3.84, 1.11, 13.35], [-6.24, 0.27, 13.35], [-4.31, -1.38, 13.35], [-6.24, -3.04, 13.35], [-2.4, 1.38, 14.39], [-7.19, 1.38, 14.39], [-3.35, 2.5, 15.43], [-2.88, 0.0, 15.43], [-0.96, 1.66, 15.43], [-5.75, -1.66, 15.43], [-7.68, 0.0, 15.43], [-5.75, 1.66, 15.43], [-4.8, 2.77, 16.47], [-7.19, -1.38, 16.47], [-8.63, -1.11, 17.51], [-6.71, -2.77, 17.51], [-1.44, -0.27, 17.51], [-3.84, -1.11, 17.51], [-4.31, 1.38, 17.51], [-6.24, -0.27, 17.51], [-2.4, 4.15, 18.55], [-4.8, 0.0, 18.55], [-0.96, 1.11, 19.59], [-2.88, 2.77, 19.59], [-8.15, 0.27, 19.59], [-5.75, 1.11, 19.59], [-5.28, -1.38, 19.59], [-3.35, 0.27, 19.59], [-2.39, 1.37, 20.63], [-4.81, -2.76, 20.64], [-6.3, -2.46, 21.59], [-6.8, 0.03, 21.72], [-1.5, 2.5, 21.71], [-3.82, 1.64, 21.68], [-1.87, -0.01, 21.68], [-3.82, -1.66, 21.69], [-7.25, -1.4, 22.72], [-4.75, 2.76, 22.73], [-8.15, -0.42, 23.94], [-7.51, -2.84, 23.73], [-5.72, -1.18, 23.6], [-3.31, -0.23, 23.73], [-5.19, 1.36, 23.75], [-3.36, 2.99, 23.89], [-0.09, 0.01, 24.95], [-4.83, -0.16, 24.65], [-4.3, -1.46, 25.65], [-1.63, 0.73, 25.61], [-6.05, 0.34, 25.75], [-2.9, 3.41, 38.23], [-7.59, -2.07, 38.21], [-7.8, 0.56, 38.21], [-1.7, 1.32, 36.15], [-6.48, -1.47, 36.11], [-8.91, -0.04, 36.11], [-7.69, -0.75, 34.01], [-5.29, -2.1, 34.01], [-0.51, 0.6, 34.01], [-6.49, -2.83, 31.88], [-1.72, 2.67, 31.9], [-6.5, -0.01, 31.88], [-2.89, 3.42, 29.71], [-7.74, -2.11, 29.8], [-7.69, 0.6, 29.7], [-6.51, 1.41, 27.49], [-6.67, -1.56, 27.76], [-8.86, -0.14, 27.37], [-5.3, -0.75, 38.23], [-5.19, 2.09, 38.21], [-3.0, 0.56, 38.21], [-6.5, 1.32, 36.15], [-4.09, 2.69, 36.11], [-4.11, -0.04, 36.11], [-2.9, -0.75, 34.01], [-2.89, 2.05, 34.01], [-5.31, 0.6, 34.01], [-4.1, 1.33, 31.91], [-4.11, -1.47, 31.9], [-1.68, -0.04, 31.91], [-5.32, -0.78, 29.77], [-5.3, 2.01, 29.78], [-2.83, 0.68, 29.86], [-1.75, 1.27, 27.58], [-4.14, 2.54, 27.73], [-3.86, -0.08, 27.91]], "largest_force_eV_per_A": 0.022}, "notes_on_the_results": {"warnings": ["AlF₃'s bare levels, and so the dipole, are those of its partly filled plane, and may be far from a real surface's. So may the line-up, where the crystals hardly bond.", "The joined cell has rearranged, moving an atom of F in AlF₃ by 2.3 Å, and another search could end elsewhere.", "Alone, the slab of AlF₃ has rearranged, moving an atom of F by 1.5 Å. Its bare levels are that slab's, and the work is measured against it."]}, "run_times": ["structure search with the learned potential PET-MAD and D3 (108 atoms): 458 s on 16 vCPUs (AMD EPYC).", "r²SCAN+rVV10 potentials and edges of a bulk crystal in our DFT code (8 atoms): 9 s on 16 vCPUs (AMD EPYC).", "HSE06 band edges of a bulk crystal in our DFT code (8 atoms): 10 s on 16 vCPUs (Intel Xeon).", "r²SCAN+rVV10 relaxation of a slab in our DFT code, 5 runs (36 to 108 atoms): 36 to 304 s each on 16 vCPUs (AMD EPYC, Intel Xeon).", "r²SCAN+rVV10 single point of a slab in our DFT code, 5 runs (36 to 108 atoms): 24 to 111 s each on 16 vCPUs (AMD EPYC, Intel Xeon)."]}